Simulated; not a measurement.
{"material": "amorphous Si₇₈Al₈La₈Ti₆ oxide", "family": "silicate, aluminate and oxynitride glasses", "design": {"Al": 8, "Mg": 0, "Sr": 0, "La": 8, "Y": 0, "Sc": 0, "Ta": 0, "Ti": 6, "nitrogen": 0}, "nominal_atomic_percent": {"Si": 26.71, "Al": 2.74, "La": 2.74, "Ti": 2.06, "O": 65.75}, "method": "One small cell of this glass, which a learned potential quenched from the melt. r²SCAN in the DFT code relaxed the atoms without spin, in a cell whose volume the potential had set, and HSE06 was run on the result. A gap lies between a cell's highest filled and lowest empty levels at Γ, so tail and defect states count. The formation energy is from the elements' crystals and O₂ and N₂ molecules, with no correction. The quench is many orders of magnitude faster than any real melt's, and the glass has no hydrogen or pores, so a deposited film may be denser or lighter. This composition may crystallise or unmix when it is really melted.", "check_against_measurements": "None of these values has been checked against measurements.", "atoms_in_the_cell": {"Al": 2, "La": 2, "O": 52, "Si": 21, "Ti": 2}, "shows_crystalline_order": false, "formation_energy_ev_per_atom": -3.016, "r2scan_gap_ev": 2.962, "hse06_gap_ev": 4.212, "relaxation": {"converged": true, "steps": 9, "energy_change_ev": -0.132, "largest_force_left_ev_per_angstrom": 0.051}, "structure_from_the_learned_potential": {"cubic_cell_side_angstrom": 10.598, "positions_angstrom": {"Al": [[7.796, 9.204, 8.108], [2.039, 1.892, 8.026]], "La": [[3.611, 8.726, 8.416], [8.384, 1.447, 7.162]], "O": [[2.52, 6.68, 5.024], [2.12, 2.618, 9.578], [0.12, 4.382, 9.93], [10.499, 1.923, 0.073], [6.705, 3.283, 2.36], [0.287, 9.629, 4.016], [1.533, 0.149, 8.109], [0.558, 7.801, 2.169], [8.647, 0.448, 1.118], [5.335, 9.602, 4.313], [4.773, 7.664, 0.069], [9.454, 9.581, 7.61], [6.024, 5.56, 9.683], [1.712, 3.697, 1.311], [4.714, 0.056, 9.008], [10.487, 3.903, 4.945], [5.117, 7.876, 6.335], [8.873, 1.795, 5.078], [8.466, 4.404, 0.674], [4.794, 5.466, 5.112], [4.277, 3.028, 1.442], [0.668, 1.637, 3.898], [6.248, 1.7, 7.372], [1.48, 8.169, 9.623], [1.349, 8.171, 6.975], [0.824, 5.551, 6.73], [9.718, 6.71, 10.576], [6.306, 1.453, 0.525], [6.933, 7.0, 4.777], [3.804, 6.503, 8.613], [7.673, 10.587, 9.24], [3.267, 4.985, 3.014], [7.342, 7.654, 8.648], [8.754, 8.043, 3.193], [8.047, 5.473, 2.994], [6.329, 7.347, 2.231], [3.625, 2.012, 7.412], [6.552, 5.712, 7.048], [7.046, 9.685, 6.557], [2.785, 0.013, 3.57], [0.842, 2.798, 7.096], [3.671, 5.322, 0.446], [2.503, 4.076, 5.378], [10.29, 9.736, 10.286], [6.677, 9.404, 0.722], [10.596, 7.211, 4.837], [0.778, 0.151, 1.759], [9.303, 3.119, 2.788], [4.5, 10.362, 6.558], [5.157, 1.115, 2.887], [8.454, 5.223, 8.801], [4.387, 9.277, 1.996]], "Si": [[1.178, 0.217, 3.347], [5.621, 2.218, 1.79], [1.027, 4.048, 6.093], [9.345, 5.166, 10.159], [5.604, 9.398, 5.875], [10.206, 0.47, 0.68], [4.532, 6.159, 9.985], [3.231, 4.242, 1.566], [5.832, 6.464, 5.82], [7.525, 6.968, 3.275], [8.122, 4.057, 2.214], [10.343, 8.161, 3.557], [4.825, 1.004, 7.687], [4.365, 10.344, 3.221], [7.289, 0.201, 0.213], [3.263, 5.28, 4.608], [7.085, 6.067, 8.541], [0.991, 3.154, 10.537], [5.556, 8.413, 1.284], [9.95, 2.575, 4.176], [1.17, 6.928, 5.922]], "Ti": [[0.512, 9.311, 8.276], [0.28, 8.019, 0.368]]}}, "structure_relaxed_by_dft": {"cubic_cell_side_angstrom": 10.598, "positions_angstrom": {"Al": [[7.779, 9.187, 8.103], [2.007, 1.93, 8.006]], "La": [[3.616, 8.697, 8.467], [8.296, 1.465, 7.11]], "O": [[2.546, 6.676, 5.041], [2.139, 2.677, 9.547], [0.137, 4.422, 9.932], [10.515, 1.949, 0.029], [6.729, 3.246, 2.343], [0.277, 9.65, 4.002], [1.445, 0.186, 8.159], [0.588, 7.846, 2.159], [8.629, 0.511, 1.067], [5.295, 9.621, 4.34], [4.842, 7.639, 0.085], [9.445, 9.575, 7.621], [6.064, 5.522, 9.72], [1.726, 3.693, 1.304], [4.618, 0.074, 9.073], [10.55, 3.94, 4.88], [5.148, 7.845, 6.335], [8.901, 1.864, 5.061], [8.464, 4.416, 0.66], [4.833, 5.458, 5.086], [4.279, 3.014, 1.448], [0.682, 1.651, 3.86], [6.183, 1.671, 7.403], [1.441, 8.14, 9.656], [1.361, 8.186, 6.973], [0.82, 5.566, 6.713], [9.674, 6.748, 10.583], [6.269, 1.44, 0.498], [7.0, 6.97, 4.814], [3.861, 6.48, 8.644], [7.627, 10.564, 9.233], [3.273, 4.953, 3.041], [7.297, 7.643, 8.643], [8.781, 8.017, 3.183], [8.052, 5.446, 2.997], [6.341, 7.346, 2.287], [3.576, 1.958, 7.362], [6.545, 5.67, 7.07], [7.033, 9.683, 6.554], [2.771, 0.012, 3.513], [0.815, 2.834, 7.081], [3.693, 5.32, 0.478], [2.539, 4.084, 5.422], [10.259, 9.754, 10.25], [6.707, 9.399, 0.769], [0.035, 7.224, 4.822], [0.732, 0.154, 1.727], [9.334, 3.12, 2.75], [4.471, 10.279, 6.647], [5.163, 1.092, 2.868], [8.478, 5.239, 8.788], [4.396, 9.252, 2.003]], "Si": [[1.162, 0.225, 3.303], [5.624, 2.204, 1.778], [1.039, 4.068, 6.077], [9.349, 5.195, 10.159], [5.58, 9.382, 5.9], [10.183, 0.503, 0.638], [4.579, 6.131, 10.011], [3.24, 4.235, 1.586], [5.86, 6.44, 5.833], [7.553, 6.947, 3.297], [8.131, 4.042, 2.196], [10.367, 8.169, 3.549], [4.764, 0.974, 7.734], [4.357, 10.335, 3.207], [7.262, 0.196, 0.198], [3.29, 5.275, 4.628], [7.079, 6.048, 8.555], [1.015, 3.183, 10.519], [5.585, 8.396, 1.312], [9.983, 2.61, 4.149], [1.194, 6.94, 5.928]], "Ti": [[0.492, 9.325, 8.273], [0.243, 8.061, 0.378]]}}, "run_times": ["a learned potential's quench at 7 K/ps in LAMMPS, 4 melts to a run, 4 runs (400 atoms): 2,327 to 3,597 s each on 4 vCPUs (AMD EPYC).", "a learned potential's quench of 6 small cells in LAMMPS (79 atoms): 235 s on 4 vCPUs (AMD EPYC).", "r²SCAN relaxation, 6 runs (79 to 81 atoms): 39 to 196 s each on 16 vCPUs (AMD EPYC, Intel Xeon).", "r²SCAN single point, 6 runs (79 to 81 atoms): 7 to 14 s each on 16 vCPUs (AMD EPYC, Intel Xeon).", "HSE06 single point, 6 runs (79 to 81 atoms): 17 to 34 s each on 16 vCPUs (Intel Xeon)."]}